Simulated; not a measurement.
{"series": "Sb clusters on bare α-Al₂O₃(0001)", "what_changes": "the number of atoms", "about": "These values are gathered from the members' own records, and the series may have further members that aren't given here. A pair of members is compared in the methods that have both. The methods disagree on it if two put it in opposite orders, each by more than any stated margin, and it's otherwise too close to tell if one is within that margin. Signs are counted likewise. A percentage is null where the mean size is within the margin. Agreement between methods doesn't show that they're right.", "quantities": [{"quantity": "heaped less flat, for the whole cluster (positive if flat is lower), in eV", "methods_and_checks": ["Slab DFT in our DFT code, on the lowest flat and heaped clusters that a search with learned potentials and DFT found. Each semilocal method relaxed those, and any hybrid's or VASP's values are single points. A positive binding is a gain. One that breaks or much stretches a bond of the slab counts as reacted, and is used only where no other was found, or where most clusters react. A cluster is heaped if an atom sits on top of others, or stands over 1.2 Å above one and clearly further from the slab, so an upright one counts. Any other is called flat, and can be tilted, puckered or even three-dimensional. Either may be a saddle. This method missed our own marks against measurements. In r²SCAN+rVV10, dimers' binding on metals had a median error of 47% (0.09 eV; always guessing the measured median gives 34%), too strong in 6 of 14, with the right sign in 10 of 11 changes over 0.1 eV. Lone atoms' binding, nearly all on metals, had a median error of 26% (0.53 eV; always guessing the measured median gives 15%), too strong in 21 of 26, with the right sign in 48 of 62 changes over 0.1 eV. Whether the flat cluster of six is the lower gave the observed wetting in 50 of 59 pairs, and wrongly said 'wets' in 9 and 'does not wet' in 0, while guessing that metals alone are wetted gets 50. No nitride, silica or passivated face was among these. The search can miss a form's lowest cluster, and the slab, its mesh or a sheet's cell can be too small. A search of twice the effort from another seed, on 25 random pairs whose surface mostly stays intact, ended over 0.1 eV lower for 8 of 129 structures and as much higher for 1 (by at most 1.2 eV, or 11% of that one's binding against free atoms). It found 6 forms that the first hadn't, and missed 3. With a denser mesh (and a metal one layer thicker) or a wider sheet, the binding per atom of 12 clusters of four against free atoms moved by at most 0.09 eV (2%). Heaped less flat moved by at most 0.11 eV (10% of its mean size), but for one case whose new search missed the lowest heap, by 2.0 eV."], "members": [{"member": "2 atoms", "note": "Its flat form's atoms differ in height by 1.1 Å, so that form isn't a level layer.", "r²SCAN+rVV10": 0.93, "PBEsol": 0.85, "rev-vdW-DF2": 0.84, "HSE06+D3(BJ)": 1.06}, {"member": "3 atoms", "note": "Its flat form's atoms differ in height by 1.0 Å, so that form isn't a level layer.", "r²SCAN+rVV10": 1.44, "PBEsol": 1.33, "rev-vdW-DF2": 1.29}, {"member": "4 atoms", "note": "Its flat form's atoms differ in height by 1.1 Å, so that form isn't a level layer.", "r²SCAN+rVV10": -0.41, "PBEsol": -0.49, "rev-vdW-DF2": -0.38, "HSE06+D3(BJ)": -0.19}, {"member": "5 atoms", "note": "Its flat form's atoms differ in height by 1.2 Å, so that form isn't a level layer.", "r²SCAN+rVV10": 0.16, "PBEsol": 0.0, "rev-vdW-DF2": 0.14}, {"member": "6 atoms", "note": "Its flat form's atoms differ in height by 1.3 Å, so that form isn't a level layer.", "r²SCAN+rVV10": -0.81, "PBEsol": -0.71, "rev-vdW-DF2": -0.63, "HSE06+D3(BJ)": -0.8}], "agreement": {"margin": 0.05, "all methods": {"on_each_member's_sign": {"agree": 4, "disagree": 0, "too_close_to_tell": 1}, "on_each_pair's_order": {"agree": 10, "disagree": 0}}, "PBEsol against r²SCAN+rVV10": {"on_each_member's_sign": {"agree": 4, "disagree": 0, "too_close_to_tell": 1}, "on_each_pair's_order": {"agree": 10, "disagree": 0}, "mean_difference": -0.066, "mean_absolute_difference_as_percent_of_the_mean_size": 14.1, "mean_absolute_difference_in_changes_between_members_as_percent_of_their_mean_size": 9.4}, "rev-vdW-DF2 against r²SCAN+rVV10": {"on_each_member's_sign": {"agree": 5, "disagree": 0}, "on_each_pair's_order": {"agree": 10, "disagree": 0}, "mean_difference": -0.01, "mean_absolute_difference_as_percent_of_the_mean_size": 12.5, "mean_absolute_difference_in_changes_between_members_as_percent_of_their_mean_size": 13.4}, "HSE06+D3(BJ) against r²SCAN+rVV10": {"on_each_member's_sign": {"agree": 3, "disagree": 0}, "on_each_pair's_order": {"agree": 3, "disagree": 0}, "mean_difference": 0.12, "mean_absolute_difference_as_percent_of_the_mean_size": 16.7, "mean_absolute_difference_in_changes_between_members_as_percent_of_their_mean_size": 12.1}}}, {"quantity": "binding of the last atom, against a lone adatom, in eV", "methods_and_checks": ["Slab DFT in our DFT code, on the lowest flat and heaped clusters that a search with learned potentials and DFT found. Each semilocal method relaxed those, and any hybrid's or VASP's values are single points. A positive binding is a gain. One that breaks or much stretches a bond of the slab counts as reacted, and is used only where no other was found, or where most clusters react. A cluster is heaped if an atom sits on top of others, or stands over 1.2 Å above one and clearly further from the slab, so an upright one counts. Any other is called flat, and can be tilted, puckered or even three-dimensional. Either may be a saddle. This method missed our own marks against measurements. In r²SCAN+rVV10, dimers' binding on metals had a median error of 47% (0.09 eV; always guessing the measured median gives 34%), too strong in 6 of 14, with the right sign in 10 of 11 changes over 0.1 eV. Lone atoms' binding, nearly all on metals, had a median error of 26% (0.53 eV; always guessing the measured median gives 15%), too strong in 21 of 26, with the right sign in 48 of 62 changes over 0.1 eV. Whether the flat cluster of six is the lower gave the observed wetting in 50 of 59 pairs, and wrongly said 'wets' in 9 and 'does not wet' in 0, while guessing that metals alone are wetted gets 50. No nitride, silica or passivated face was among these. The search can miss a form's lowest cluster, and the slab, its mesh or a sheet's cell can be too small. A search of twice the effort from another seed, on 25 random pairs whose surface mostly stays intact, ended over 0.1 eV lower for 8 of 129 structures and as much higher for 1 (by at most 1.2 eV, or 11% of that one's binding against free atoms). It found 6 forms that the first hadn't, and missed 3. With a denser mesh (and a metal one layer thicker) or a wider sheet, the binding per atom of 12 clusters of four against free atoms moved by at most 0.09 eV (2%). Heaped less flat moved by at most 0.11 eV (10% of its mean size), but for one case whose new search missed the lowest heap, by 2.0 eV."], "members": [{"member": "2 atoms", "note": "Its flat form's atoms differ in height by 1.1 Å, so that form isn't a level layer.", "r²SCAN+rVV10": 2.04, "PBEsol": 2.37, "rev-vdW-DF2": 2.11, "HSE06+D3(BJ)": 2.13}, {"member": "3 atoms", "note": "Its flat form's atoms differ in height by 1.0 Å, so that form isn't a level layer.", "r²SCAN+rVV10": 1.82, "PBEsol": 1.88, "rev-vdW-DF2": 1.66}, {"member": "4 atoms", "note": "Its flat form's atoms differ in height by 1.1 Å, so that form isn't a level layer.", "r²SCAN+rVV10": 1.85, "PBEsol": 2.25, "rev-vdW-DF2": 1.94}, {"member": "5 atoms", "note": "Its flat form's atoms differ in height by 1.2 Å, so that form isn't a level layer.", "r²SCAN+rVV10": 1.19, "PBEsol": 1.1, "rev-vdW-DF2": 1.09}, {"member": "6 atoms", "note": "Its flat form's atoms differ in height by 1.3 Å, so that form isn't a level layer.", "r²SCAN+rVV10": 1.88, "PBEsol": 2.26, "rev-vdW-DF2": 1.91}], "agreement": {"margin": 0.05, "all methods": {"on_each_member's_sign": {"agree": 5, "disagree": 0}, "on_each_pair's_order": {"agree": 8, "disagree": 0, "too_close_to_tell": 2}}, "PBEsol against r²SCAN+rVV10": {"on_each_member's_sign": {"agree": 5, "disagree": 0}, "on_each_pair's_order": {"agree": 8, "disagree": 0, "too_close_to_tell": 2}, "mean_difference": 0.216, "mean_absolute_difference_as_percent_of_the_mean_size": 14.4, "mean_absolute_difference_in_changes_between_members_as_percent_of_their_mean_size": 73.9}, "rev-vdW-DF2 against r²SCAN+rVV10": {"on_each_member's_sign": {"agree": 5, "disagree": 0}, "on_each_pair's_order": {"agree": 8, "disagree": 0, "too_close_to_tell": 2}, "mean_difference": -0.014, "mean_absolute_difference_as_percent_of_the_mean_size": 5.1, "mean_absolute_difference_in_changes_between_members_as_percent_of_their_mean_size": 38.1}}}]}